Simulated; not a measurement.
{"formula": "MnCo4Ga3", "space_group": "R-3m", "property": "orbital make-up of the electronic states", "method": {"name": "r²SCAN, with Löwdin's projections of the states", "program": "our DFT code", "known_error": "In our tests on 61 crystals, our DFT code and VASP agreed within 0.05 eV on a centre and 1 point on a share nine times in ten, but another choice of orbitals often changes a share by 10 to 60% of itself, and typically moves a centre by 0.1 eV, or by 0.3 for an early metal's d and 0.7 for a metal's p."}, "notes": ["Our DFT code projects the states on free atoms' orbitals, made orthogonal by Löwdin's method, and our own script averages over energy, so counts and shares are approximate.", "A shell's centre is the mean energy of the middle 80% of its filled states, over all its element's atoms, and its marks are the means around their 10% and 90% points. Its count includes its share of the bonds, so a formally empty shell has one too.", "Energies are from the Fermi level, and states are counted down to −12 eV, or −17 for Ga 4s and Ga 4p. A shell may have gaps between its marks, so its centre is a mean and needn't be a level. Weight in a distant band can pull a mark far out, and the centre too.", "Densities of states are of both spins, and are converged to about 5%, except beside narrow peaks and in dips. Those at the Fermi level are averaged over about 0.1 eV, so beside a steep edge they take in its tail.", "The rest of the states lies in shells that aren't named, such as most elements' outer s, or in no orbital, as between the atoms. Most metals' empty p shells aren't projected on, so their neighbours' counts and shares take in part of that weight.", "The remaining notes are on the crystal's structure and ground state.", "r²SCAN can give a metal moments that are too large, or that the real one lacks, and can choose the wrong order."], "structure": {"cell": {"a": 4.051, "c": 19.818}, "sites": [["Mn", "3a", 0, 0, 0], ["Co", "6c", 0, 0, 0.1273], ["Co", "6c", 0, 0, 0.3771], ["Ga", "3b", 0, 0, 0.5], ["Ga", "6c", 0, 0, 0.2548]], "relaxed_in": "r²SCAN", "starting_structure": "a guess, made by putting other elements into another crystal's structure, and relaxing or resizing it with learned potentials"}, "values": {"filled_shells": {"Mn 3d": {"electrons_per_atom": 5.7, "centre_eV": -2.4, "lower_mark_eV": -4.4, "upper_mark_eV": -0.9}, "Co 3d": {"electrons_per_atom": 8.0, "centre_eV": -1.86, "lower_mark_eV": -3.8, "upper_mark_eV": -0.7}, "Ga 4s": {"electrons_per_atom": 1.1, "centre_eV": -7.59, "lower_mark_eV": -10.3, "upper_mark_eV": -3.9}, "Ga 4p": {"electrons_per_atom": 2.5, "centre_eV": -4.2, "lower_mark_eV": -8.3, "upper_mark_eV": -1.4}}, "states_at_the_fermi_level_per_eV_per_atom": 0.44, "mean_states_per_eV_per_atom_in_ranges_from_the_fermi_level": {"−1.5 to 0 eV": 1.4, "−0.3 to 0 eV": 0.4, "0 to 0.3 eV": 0.51, "0 to 1.5 eV": 0.4}, "shares_at_the_fermi_level_percent": {"Co 3d": 64, "Ga 4p": 17, "Mn 3d": 9, "Ga 4s": 2, "the rest": 7}, "states_at_the_fermi_level_per_eV_per_atom_of_its_element": {"Mn 3d": 0.33, "Co 3d": 0.57, "Ga 4s": 0.027, "Ga 4p": 0.2}}, "ground_state": {"method": "r²SCAN", "program": "our DFT code", "energy_above_hull_meV_per_atom": 0, "magnetic_order": "antiferromagnetic"}, "notes_on_the_results": {"notes": ["Within 1.5 eV of the Fermi level the density of states, per eV and atom and averaged over about 0.1 eV, is highest (2.56) at the lower end of that range. Within 1.5 eV of the Fermi level it is lowest (0.26) at +0.90 eV."]}, "run_times": {"this_property": ["Our DFT code, r²SCAN single point with density of states (16 atoms, 10×10×10 k-mesh, 19×19×19 k-mesh for the density of states, spin-polarised): 3.6 min on 16 vCPUs (AMD EPYC)."]}}